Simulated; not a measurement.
{"material": "P4/nmm HfSiS(001) on P2/c GdTaO₄(11-1)", "family": "metals on semiconductors and insulators", "design": {"substrate": "GdTaO4", "film": "HfSiS", "fit": 1}, "method": "One abrupt interface between two stoichiometric slabs in vacuum, at 0 K, with the film strained to the substrate. Indices are on the axes of each space group's standard setting. Each crystal was relaxed beforehand in r²SCAN+rVV10 in VASP. The learned potential PET-MAD ranked its faces and endings, and with D3 chose the arrangement, and but for magnetic metals and some other magnets set the film's thinning and inner displacements and each slab's far face, which DFT holds as they are. r²SCAN+rVV10 in our DFT code (PAW, 480 eV, dipole correction) relaxed up to 6 Å on each side of the interface, and the same atoms of each slab alone, for up to three pairs of endings. The values are those of the pair with the highest work of separation less the cost of its two cuts, which is the potential's less what the bare slabs gain in DFT. Band edges are those of the unstrained bulk crystals in HSE06, plus any spin–orbit shift from r²SCAN in VASP, lined up by the atoms' potentials in each slab's middle, and followed to the interface along any field there.", "check_against_measurements": {"summary": "The barriers were compared with published measurements on 249 pairs, whatever face was measured and with a pair's two barriers related by its measured gap, and were 0.45 eV off for electrons and 0.53 for holes (root mean square), with the largest misses on wide gaps. Their differences between two substrates under one metal beat predicting none, though for electrons only narrowly without the gaps of over 5 eV, but those between two metals on one substrate didn't: they were 0.44 eV off against 0.38, though 70% of those measured at 0.2 eV or more had the right sign. The works were compared with those of 62 pairs, mostly from liquid drops on ceramics or glass and then raised by 28% (the median by which the solid metals' calculated surface energies exceed their liquids' measured surface tensions), and were 0.76 J/m² too high on average, most of all on nitrides, SiC and diamond, and their differences were worse than predicting none (1.04 against 0.54 J/m²). The dipole is unchecked. Where two metals' barriers were calculated to differ by 0.65 eV or more, the measured difference was typically a third of that, so a ranking of metals is the calculation's, and may not hold in real contacts. The 25 electron barriers that were calculated at 0.6 eV or less, with 1.5 eV or more for holes, were 0.5 eV too low on average. About a fifth of the library was added after this comparison: most of its magnets, ordered alloys and semimetals, every crystal of over 24 atoms, and those with Pr, Nd or a noble gas. Eleven electron barriers with those metals, seven of them Cr's, were then 0.77 eV off, or 0.43 without Cr on BN, which was 2.2 eV too low. Three more were stopped unfinished.", "properties": {"electron barrier": {"bar": "missed, with an error in a change of substrate of 0.63 eV, against a bar of 0.40 and 1.31 for predicting no change", "least_change_taken_as_resolved": "0.65 eV"}, "hole barrier": {"bar": "missed, with an error in a change of substrate of 0.80 eV, against a bar of 0.40 and 1.71 for predicting no change", "least_change_taken_as_resolved": "0.8 eV"}}, "failed": {"a barrier's change between two metals on one substrate": "an error of 0.44 eV, against a bar of 0.40 and 0.38 for predicting no change", "work of separation": "an error in a change of 1.04 J/m², against a bar of 0.45 and 0.54 for predicting no change"}}, "known_limit": "Against measurements of liquid metals on crystals with a gap, this method's works of separation did worse than predicting no change. They are those of ideal, clean faces, and can be many times the measured ones, above all on diamond, SiC and nitrides. Where our DFT code holds a lanthanide's 4f shell in the core, it uses pslibrary's PAW files with an added f projector. That projector was set by agreement with VASP, so a repeat in VASP isn't wholly independent.", "warnings": ["The 4f electrons of Gd are held in the core, as for a trivalent atom, by pslibrary's PAW files with an added f projector that was set by agreement with VASP.", "Nothing tests how far the two crystals would react in time, or whether this interface could be grown. Other faces, endings or oxygen contents can give very different values."], "caution": "Some of these results are doubtful; see the notes after them.", "substrate": {"formula": "GdTaO4", "space_group": "P2/c", "lattice_lengths_A": [5.141, 5.462, 5.326], "face": "(11-1)", "cells_in_the_ending": 1, "outer_planes_before_relaxing": "O₃, Gd₂TaO at 1.0 Å, TaO at 1.3 Å, O₃ at 2.0 Å", "on_the_relaxed_bare_face": "each element's outermost atom lies at a depth of 0.0 Å for O, 1.1 Å for Ta and 1.1 Å for Gd", "hse06_gap_eV": 5.6, "r2scan_rvv10_gap_without_spin_orbit_coupling_eV": 4.54, "spin_orbit_coupling_included": true, "bare_ionisation_energy_eV": 8.11, "bare_electron_affinity_eV": 2.51}, "film": {"formula": "HfSiS", "space_group": "P4/nmm", "lattice_lengths_A": [3.515, 3.515, 7.999], "face": "(001)", "cells_in_the_ending": 1, "outer_planes_before_relaxing": "S, Hf at 0.9 Å", "on_the_relaxed_bare_face": "each element's outermost atom lies at a depth of 0.0 Å for S, 1.0 Å for Hf and 3.2 Å for Si", "note": "The lattice lengths are the unstrained crystal's, and the bare levels the strained film's.", "bare_work_function_eV": 4.7}, "fit": "4 cells of HfSiS(001) on 1 of GdTaO₄(11-1), with [010] along [101], in 46.7 Å² and 120 atoms; the film is strained by −0.7% and −4.7% in the plane and +3.0% along its normal", "values": {"electron_barrier_eV": 2.05, "hole_barrier_eV": 3.55, "work_of_separation_J_per_m2": 0.67, "shortest_distance_across_A": 2.32, "interface_dipole_eV": 0.14}, "standard_errors": {}, "definitions": {"electron_barrier_eV": "The substrate's conduction edge less the Fermi level.", "hole_barrier_eV": "The Fermi level less the substrate's valence edge.", "work_of_separation_J_per_m2": "The energy to part the interface into two relaxed slabs, with the film still strained.", "shortest_distance_across_A": "The shortest distance between an atom of the substrate and one of the film.", "interface_dipole_eV": "How far joining raises the film's levels against the substrate's, from where a common vacuum level puts them."}, "search": ["the learned potential PET-MAD, with D3's dispersion, relaxed 32 placings, and has a work of separation of 0.77 J/m² for this one", "GdTaO₄ ends, before relaxing and in one cell of its face, in O₃, Gd₂TaO at 1.0 Å, TaO at 1.3 Å, O₃ at 2.0 Å", "HfSiS ends, before relaxing and in one cell of its face, in S, Hf at 0.9 Å", "the potential has no spin, and was given Y in place of Gd"], "other_endings": [], "bonding": "shortest distance across 2.32 Å (Hf–O, the film's atom first); contacts within 1.17 times their covalent radii and 0.7 Å of both atoms' shortest: Hf–O 2.1 per nm² at 2.32 Å, S–Ta 2.1 per nm² at 2.79 Å, S–Gd 4.3 per nm² at 2.94–3.13 Å", "structure": {"cell_A": [[6.959, 0.0, 0.0], [3.341, 6.716, 0.0], [0.0, 0.0, 48.0]], "symbols": "O O O O Ta Gd Gd Ta O O O O O O O O Ta Gd Gd Ta O O O O O O O O Ta Gd Gd Ta O O O O O O O O Ta Gd Gd Ta O O O O O O O O Ta Gd Gd Ta O O O O O O O O Ta Gd Gd Ta O O O O S Hf Si Si Hf S S Hf Si Si Hf S S Hf Si Si Hf S S Hf Si Si Hf S S Hf Si Si Hf S S Hf Si Si Hf S S Hf Si Si Hf S S Hf Si Si Hf S", "substrate_atoms": 72, "positions_from_the_learned_potential_A": [[2.69, 3.65, 6.87], [6.58, 4.02, 7.3], [5.07, 6.42, 7.18], [4.56, 0.16, 7.61], [8.35, 2.98, 8.01], [3.04, 6.04, 8.01], [4.83, 2.5, 8.09], [6.46, 5.74, 8.13], [6.94, 1.6, 7.99], [2.73, 2.03, 8.95], [8.3, 4.57, 9.06], [4.66, 4.6, 9.09], [6.35, 6.18, 10.08], [9.95, 6.36, 10.26], [5.13, 2.01, 10.29], [7.84, 2.49, 10.94], [4.65, 5.11, 10.98], [3.0, 1.57, 11.12], [8.13, 4.82, 11.27], [6.49, 1.28, 11.35], [3.29, 3.91, 11.42], [6.02, 4.37, 12.02], [1.22, 0.07, 12.07], [4.77, 0.2, 12.25], [6.37, 1.76, 13.27], [2.96, 1.88, 13.45], [8.45, 4.31, 13.5], [4.22, 4.76, 14.14], [4.66, 0.69, 14.17], [6.33, 3.86, 14.3], [1.18, 0.37, 14.4], [2.85, 3.54, 14.53], [6.64, 6.19, 14.56], [9.37, 6.64, 15.19], [4.56, 2.35, 15.25], [8.11, 2.47, 15.43], [2.75, 4.03, 16.45], [6.3, 4.16, 16.63], [4.83, 6.58, 16.68], [4.22, 0.32, 17.31], [8.0, 2.96, 17.35], [9.67, 6.14, 17.48], [4.52, 2.64, 17.57], [6.19, 5.82, 17.71], [6.64, 1.74, 17.74], [2.41, 2.2, 18.37], [7.9, 4.62, 18.43], [4.49, 4.75, 18.61], [6.09, 6.3, 19.62], [9.64, 6.44, 19.78], [4.82, 2.15, 19.85], [7.56, 2.58, 20.45], [4.37, 5.22, 20.51], [2.71, 1.68, 20.59], [7.86, 4.89, 20.74], [6.2, 1.38, 20.85], [3.0, 4.03, 20.9], [5.74, 4.44, 21.52], [0.93, 0.16, 21.59], [4.49, 0.29, 21.74], [6.17, 1.84, 22.78], [2.65, 2.0, 22.85], [8.11, 4.27, 23.02], [3.92, 4.86, 23.69], [4.32, 0.74, 23.65], [5.97, 3.99, 23.72], [0.77, 0.42, 23.84], [2.56, 3.52, 23.99], [6.2, 6.3, 24.01], [8.96, 6.5, 24.47], [4.39, 2.45, 24.63], [1.39, 2.57, 25.22], [4.8, 5.93, 41.13], [6.57, 4.25, 40.11], [4.83, 4.25, 37.98], [6.53, 5.93, 37.97], [4.8, 5.93, 35.83], [6.57, 4.25, 34.88], [4.8, 5.93, 32.86], [6.57, 4.25, 31.92], [4.83, 4.24, 29.79], [6.54, 5.93, 29.79], [4.8, 5.94, 27.71], [6.5, 4.3, 26.61], [8.27, 5.93, 41.13], [3.09, 4.25, 40.11], [8.31, 4.25, 37.98], [3.05, 5.93, 37.97], [8.28, 5.93, 35.83], [3.09, 4.25, 34.88], [8.27, 5.93, 32.86], [3.09, 4.25, 31.92], [8.31, 4.24, 29.76], [3.05, 5.93, 29.78], [8.27, 5.93, 27.66], [3.11, 4.32, 26.63], [4.86, 2.57, 41.13], [6.64, 0.89, 40.11], [4.9, 0.89, 37.98], [6.6, 2.57, 37.97], [4.87, 2.57, 35.83], [6.64, 0.89, 34.88], [4.86, 2.57, 32.86], [6.64, 0.89, 31.92], [4.9, 0.9, 29.79], [6.61, 2.57, 29.74], [4.85, 2.56, 27.61], [6.66, 0.86, 26.73], [1.39, 2.57, 41.13], [3.16, 0.89, 40.11], [1.42, 0.89, 37.98], [3.12, 2.57, 37.97], [1.39, 2.57, 35.83], [3.16, 0.89, 34.88], [1.38, 2.57, 32.86], [3.16, 0.89, 31.92], [1.42, 0.91, 29.79], [3.12, 2.57, 29.75], [1.4, 2.58, 27.49], [3.19, 0.83, 26.72]], "relaxed_positions_A": [[2.69, 3.65, 6.87], [6.58, 4.02, 7.3], [5.07, 6.42, 7.18], [4.56, 0.16, 7.61], [8.35, 2.98, 8.01], [3.04, 6.04, 8.01], [4.83, 2.5, 8.09], [6.46, 5.74, 8.13], [6.94, 1.6, 7.99], [2.73, 2.03, 8.95], [8.3, 4.57, 9.06], [4.66, 4.6, 9.09], [6.35, 6.18, 10.08], [9.95, 6.36, 10.26], [5.13, 2.01, 10.29], [7.84, 2.49, 10.94], [4.65, 5.11, 10.98], [3.0, 1.57, 11.12], [8.13, 4.82, 11.27], [6.49, 1.28, 11.35], [3.29, 3.91, 11.42], [6.02, 4.37, 12.02], [1.22, 0.07, 12.07], [4.77, 0.2, 12.25], [6.37, 1.76, 13.27], [2.96, 1.88, 13.45], [8.45, 4.31, 13.5], [4.22, 4.76, 14.14], [4.66, 0.69, 14.17], [6.33, 3.86, 14.3], [1.18, 0.37, 14.4], [2.85, 3.54, 14.53], [6.64, 6.19, 14.56], [9.37, 6.64, 15.19], [4.56, 2.35, 15.25], [8.11, 2.47, 15.43], [2.75, 4.03, 16.45], [6.3, 4.16, 16.63], [4.83, 6.58, 16.68], [4.22, 0.32, 17.31], [8.0, 2.96, 17.35], [9.67, 6.14, 17.48], [4.52, 2.64, 17.57], [6.19, 5.82, 17.71], [6.64, 1.74, 17.74], [2.41, 2.2, 18.37], [7.9, 4.62, 18.43], [4.49, 4.75, 18.61], [6.09, 6.3, 19.62], [9.65, 6.44, 19.8], [4.84, 2.15, 19.86], [7.56, 2.58, 20.47], [4.38, 5.24, 20.52], [2.72, 1.69, 20.64], [7.87, 4.91, 20.76], [6.2, 1.38, 20.89], [3.02, 4.02, 20.91], [5.74, 4.46, 21.56], [0.94, 0.16, 21.63], [4.48, 0.32, 21.76], [6.15, 1.85, 22.82], [2.65, 2.01, 22.92], [8.15, 4.28, 23.02], [3.93, 4.87, 23.76], [4.34, 0.76, 23.68], [6.01, 3.98, 23.82], [0.8, 0.46, 23.93], [2.57, 3.55, 24.07], [6.24, 6.31, 24.03], [8.96, 6.49, 24.5], [4.39, 2.45, 24.71], [1.32, 2.63, 25.25], [4.73, 5.97, 41.25], [6.51, 4.29, 40.23], [4.77, 4.29, 38.1], [6.47, 5.97, 38.09], [4.74, 5.97, 35.95], [6.51, 4.29, 35.0], [4.73, 5.97, 32.98], [6.51, 4.29, 32.03], [4.77, 4.28, 29.89], [6.48, 5.96, 29.89], [4.73, 5.98, 27.8], [6.44, 4.35, 26.7], [8.21, 5.97, 41.25], [3.03, 4.29, 40.23], [8.25, 4.29, 38.1], [2.99, 5.97, 38.09], [8.21, 5.97, 35.95], [3.03, 4.29, 35.0], [8.21, 5.97, 32.98], [3.03, 4.29, 32.03], [8.25, 4.27, 29.86], [2.99, 5.97, 29.89], [8.21, 5.97, 27.75], [3.05, 4.36, 26.69], [4.8, 2.61, 41.25], [6.58, 0.93, 40.23], [4.84, 0.93, 38.1], [6.54, 2.61, 38.09], [4.8, 2.61, 35.95], [6.58, 0.93, 35.0], [4.8, 2.61, 32.98], [6.58, 0.93, 32.03], [4.84, 0.94, 29.88], [6.55, 2.61, 29.83], [4.79, 2.6, 27.68], [6.59, 0.9, 26.8], [1.32, 2.61, 41.25], [3.1, 0.93, 40.23], [1.36, 0.93, 38.1], [3.06, 2.61, 38.09], [1.32, 2.61, 35.95], [3.1, 0.93, 35.0], [1.32, 2.61, 32.98], [3.1, 0.93, 32.03], [1.36, 0.95, 29.88], [3.06, 2.61, 29.84], [1.33, 2.62, 27.57], [3.11, 0.86, 26.81]], "largest_force_eV_per_A": 0.024}, "notes_on_the_results": {"warnings": ["HfSiS has few states at its Fermi level, which its faces, strain or doping can therefore move, and it's calculated without spin–orbit coupling."]}, "run_times": ["structure search with the learned potential PET-MAD and D3 (120 atoms): 221 s on 16 vCPUs (AMD EPYC).", "r²SCAN+rVV10 potentials and edges of a bulk crystal in our DFT code (12 atoms): 5 s on 16 vCPUs (AMD EPYC).", "HSE06 band edges of a bulk crystal in our DFT code (12 atoms): 31 s on 16 vCPUs (AMD EPYC).", "r²SCAN+rVV10 relaxation of a slab in our DFT code, 3 runs (72 to 120 atoms): 395 to 4,867 s each on 16 vCPUs (AMD EPYC, Intel Xeon).", "r²SCAN+rVV10 single point of a slab in our DFT code (120 atoms): 7,188 s on 60 vCPUs (Intel Xeon).", "r²SCAN+rVV10 single point of a slab in our DFT code (72 atoms): 1,335 s on 16 vCPUs (Intel Xeon).", "r²SCAN+rVV10 relaxation of a slab in our DFT code (48 atoms): 151 s on 16 vCPUs (Intel Xeon).", "r²SCAN+rVV10 single point of a slab in our DFT code (48 atoms): 182 s on 16 vCPUs (Intel Xeon)."]}